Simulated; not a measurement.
{"film": "amorphous In–Ga–Zn oxide (In:Ga:Zn = 4:2:3)", "defect": "one added O", "series": "Added O atoms in amorphous In–Ga–Zn oxide (In:Ga:Zn = 4:2:3), from site to site", "method": "Plane-wave PAW DFT in our DFT code, at the one k-point (¼, ¼, ¼) and at the film's own fixed lattice. r²SCAN found the structures, with the middle of a smooth cutoff at 330 eV in the searches and then at 540 eV. HSE06, DD-PBE0 and HISS are single points at those structures, at 510 eV. DD-PBE0 has 1/ε∞ = 0.267 of exact exchange, by the film's calculated ε∞, and HISS is a double range-separated hybrid. An even number of electrons was relaxed without spin, and then tested for a lower magnetic state in r²SCAN, but in the hybrids only at a peroxide's saddles with a narrow gap. \"HSE06, relaxed\" is no single point, but has each structure converged again in HSE06. At each charge DFT relaxed starting structures about the site. Where a first round of those gave a form of the wanted sort, with an even number of electrons, a learned potential proposed more. The lowest form of that sort was taken, which needn't be the lowest in the cell. Where hops were searched, it then settled, step by step, into any lower minimum that it reaches with its charge kept, either over less than 0.2 eV or, if that minimum is no hop away, by a way no higher than its lowest hop. The film wasn't annealed about it. At −2 the added O is an oxide ion like the rest, and is taken to be the one that is left over when all O are matched to the perfect film's sites by the least movement. At 0 two O are bonded, as a peroxide. The first starts lay within about 3.5 Å of the chosen O, and were followed wherever they relaxed to. The charge −1, which has one hole within 4.2 Å of the added O, was searched from their forms. A single hole counts as trapped if two atoms have at least 0.45 of its spin in r²SCAN, by Hirshfeld's moments. r²SCAN tends to spread a hole, and to distort the film too little about it. It may find none where a hybrid would, and the hybrids' single points may bind one too weakly. That, or a missed form, would make the correlation energy U too low. So a hole was also relaxed in HSE06 directly, with the metals pushed back from one O near the defect, and the spin set there. It began from r²SCAN's lowest minimum, or from the form with no hole, and r²SCAN's starts may include its result. In \"HSE06, relaxed\", levels and comparisons between sites take the lower of the two forms, unless that hole went over 4.2 Å away. Where it's over 0.1 eV the lower, those comparisons leave out the other methods' values that involve this charge, as a film's means always do. They leave out those values in every method where HSE06's hole didn't stay at the defect, and r²SCAN's lies over 0.2 eV above one that spread or went elsewhere. A hop moves the defect by over 1.5 Å, or changes which anions are bonded to each other. It keeps its charge all the way, and in r²SCAN has a barrier back of at least 0.15 eV. Ways on which the charge leaves for a band weren't aimed at, and don't count. An oxide ion often moves by pushing on the next, so any O within 3 Å of it may make that move. But where the spare's own place moves no more than 1.5 Å, it's called a rearrangement, and isn't ranked among the ion's hops. A peroxide's paths were searched without spin, so a lower one on which its two holes part would be missed. A hop's barrier is r²SCAN's highest saddle over the start, with no zero-point energy or correction for images. Where it has several, those within 0.1 eV of that one were tested too, and some lower ones, as where its prefactor is large. So was every saddle at which a peroxide's bond is over 1.6 Å long, or shared with a third O, as the hybrids raise those. Its rate adds the waiting time over any of them that lengthens the wait by a quarter or more in some method. An untested one may still be the slowest. A rate is along that one way, and counts no time in any minimum but the start. A hop's end may fall further. A single hop may be undone, so these aren't the activation energies of diffusion. Climbing-image nudged elastic bands (NEBs) ran towards the likeliest neighbouring minima. A saddle was sought at each hump, and any that converged was relaxed down both sides, until saddles, or NEBs with no hump, joined the two ends, or a few rounds had run. The lowest hops found are given, with each sort of end in turn. Rates are from harmonic transition-state theory with quantum modes and no thermal expansion, times Skodje and Truhlar's tunnelling factor for a parabolic barrier. A prefactor is one saddle's rate divided by exp(−barrier/kT), so it includes the zero-point energy, which the barrier leaves out. Every method's rate has r²SCAN's prefactor, in which any other mode within 15 cm⁻¹ of zero counts as 15. The modes are the whole cell's, at the lower cutoff. Structures and charges are r²SCAN's. A way that was still unjoined after a few rounds of NEBs was dropped, unless those put it under every joined hop, in which case more were run. In, Ga and Zn count as bonded to O, F or N within 2.65, 2.35 and 2.5 Å, and to Cl within 0.35 more. Two anions are bonded within 2.1 Å, or 2.3 with Cl. A metal's count of O leaves out an added O₂. Its bond to O is broken or made if it passes that length by 0.15 Å on both sides.", "film's_making": "The film is modelled by 6 cubic, periodic and stoichiometric cells of 168 atoms, with no surface and no hydrogen of their own. A learned potential cooled each from a melt, at 10 K/ps from 1,900 to 700 K, at no pressure. 2 more of this film's cells were dropped for beginning to crystallise. r²SCAN relaxed the cells to zero pressure, though a cube keeps a shear stress of about 1 GPa, and aged them: it put a vacancy (neutral, and +2) or a proton at each O, or a hydride beside each metal atom, relaxed, undid that and relaxed again, and kept any form that was over 0.04 eV lower with no O–O or metal–metal bond. A wider search can still find lower ones. A sputtered or ALD film isn't made so, and its structure may differ.", "known_errors": "At 14 sites of seven such defects in two compositions, r²SCAN's search was repeated with about twice the starts and paths. Two, of F and Cl in an O's place, found lower starts and hadn't ended. Of the others' 14 lowest barriers, eight stayed within 0.05 eV, and six fell, by 3 to 23%, so a lower hop is often missed. Converged again in cells four times as large, in r²SCAN at the lower cutoff, 13 barriers moved by 0.06 eV (root mean square; 4% of their mean), and one of them by about 20%. Another, which moves 26 atoms, didn't converge there. At the same structures, 94 r²SCAN barriers, none of them O₂'s, differed in VASP by 0.05 eV (root mean square; 4% of their mean), and the oxide ion's by 9%. Against the RPA at the same structures, 131 barriers of F, Cl, N₂ and the oxide ion differed by 8% in r²SCAN, 4% in HSE06, 5% in DD-PBE0 and 14% in HISS (root mean squares, over their mean of 1.3 eV). But 31 of a peroxide were on average 5% under the RPA's in r²SCAN, and 28% over it in HSE06, 33% in DD-PBE0 and 55% in HISS. These defects' prefactors weren't tested, and nor was the harmonic approximation.", "lab_check": "We know of no measured barrier or rate that is surely this defect's, so these values are unchecked.", "cell": {"atoms": "In32 Ga16 Zn24 O96", "side_Å": 13.0, "film's_density_g/cm³": 6.04}, "site": "cell 3, site 76, an O that was chosen at random, apart from its cell's others", "charges": [{"charge": "−2", "start": {"it_is": "an oxide ion", "its_anions": [{"atom": "O", "its_metals_(and_how_many_O_each_has)": "In at 2.09 Å (7 O), Zn at 2.12 Å (5 O), In at 2.14 Å (6 O), In at 2.19 Å (5 O)", "Bader_charge_e": -1.3}]}, "other_charges'_lowest_forms,_with_electrons_at_the_conduction_edge": {"0": {"away_Å": 3.7, "over_this_start,_with_that_move_but_no_barrier_eV": {"r²SCAN": 1.17, "HSE06": 1.47, "DD-PBE0": 2.21, "HISS": 2.27, "HSE06, relaxed": 1.49}}, "−1": {"away_Å": 0.1, "over_this_start,_with_that_move_but_no_barrier_eV": {"HSE06, relaxed": 1.39}}}, "search": "22 relaxations at neighbouring places, 19 NEBs and 17 saddles, some of which may be the same", "hops": [{"hop": "the spare oxide ion moves on", "the_spare's_place_moves,_whichever_O_takes_it,_by_Å": 4.54, "saddles_on_the_way": 3, "film's_change": {"furthest_move": "O by 1.88 Å", "move_over_0.5_Å": "12 O, 4 Zn and 2 In", "bonds_broken": "5 In–O, 1 Ga–O and 4 Zn–O", "bonds_made": "6 In–O, 3 Ga–O and 5 Zn–O"}, "saddle": {"its_unstable_mode_moves_most": "O", "moving_O's_metals": "Zn at 2.00 Å (5 O), In at 2.27 Å (5 O), In at 2.29 Å (6 O), In at 2.33 Å (6 O)", "atoms_within_3.5_Å_of_the_moving_O_xyz": "O 0.00 0.00 0.00; Zn 1.65 -1.07 0.39; In -1.90 1.04 -0.65; In 0.51 1.67 1.48; In -1.17 -1.33 1.52; O -0.54 2.53 -0.17; In 1.65 0.54 -2.16; O -2.62 0.09 1.07; O 2.26 0.46 1.72; O 0.59 -2.49 1.33; O 2.04 -1.38 -1.51; O 0.10 -0.12 3.00; O -1.74 -2.49 -0.25; In -1.06 -1.83 -2.22; O -1.95 -0.03 -2.40", "imaginary_wavenumber_cm⁻¹": 28}, "end": {"it_is": "an oxide ion", "its_anions": [{"atom": "O", "its_metals_(and_how_many_O_each_has)": "Zn at 2.09 Å (4 O), Ga at 2.10 Å (5 O), In at 2.12 Å (6 O), In at 2.38 Å (6 O)", "Bader_charge_e": -1.3}]}, "end_over_the_start_eV": {"r²SCAN": 0.54, "HSE06": 0.8, "DD-PBE0": 0.83, "HISS": 1.13, "HSE06, relaxed": 0.78}, "barrier_eV": {"r²SCAN": 0.84, "HSE06": 0.94, "DD-PBE0": 0.96, "HISS": 1.18, "HSE06, relaxed": 0.91}, "barrier's_range_across_methods": {"eV": 0.34, "percent_of_their_mean": 35}, "zero-point_change_eV": -0.08, "other_saddles_that_slow_it": [{"over_r²SCAN's_highest_eV": {"r²SCAN": -0.12, "HSE06": 0.01, "DD-PBE0": 0.02, "HISS": 0.09}, "imaginary_wavenumber_cm⁻¹": 111, "zero-point_change_eV": -0.1, "prefactor_THz": {"100 °C": 160.0, "250 °C": 100.0, "400 °C": 88.0}}], "rates": {"100 °C": {"prefactor_THz": 240.0, "log10_of_the_rate_per_second": {"r²SCAN": 3.1, "HSE06": 1.2, "DD-PBE0": 0.8, "HISS": -2.9, "HSE06, relaxed": 1.6}, "range_in_decades": 6.0}, "250 °C": {"prefactor_THz": 180.0, "log10_of_the_rate_per_second": {"r²SCAN": 6.2, "HSE06": 4.7, "DD-PBE0": 4.4, "HISS": 1.8, "HSE06, relaxed": 5.0}, "range_in_decades": 4.4}, "400 °C": {"prefactor_THz": 160.0, "log10_of_the_rate_per_second": {"r²SCAN": 7.9, "HSE06": 6.7, "DD-PBE0": 6.5, "HISS": 4.4, "HSE06, relaxed": 6.9}, "range_in_decades": 3.5}}, "notes": ["Its rates count the other saddle given too, while the barrier and the prefactor beside them are those of r²SCAN's highest alone. A height over it is from single points at both saddles, as the search left them, with spin tested only at a narrow gap. Relaxed HSE06 takes HSE06's.", "Much of the cell rearranges on the way, so its barrier and prefactor may depend strongly on the cell's size."]}, {"hop": "the spare oxide ion moves on", "the_spare's_place_moves,_whichever_O_takes_it,_by_Å": 3.75, "saddles_on_the_way": 2, "film's_change": {"furthest_move": "O by 1.63 Å", "move_over_0.5_Å": "9 O, 2 Zn, 2 In and 1 Ga", "bonds_broken": "5 In–O and 2 Zn–O", "bonds_made": "3 In–O, 2 Ga–O and 3 Zn–O"}, "saddle": {"its_unstable_mode_moves_most": "O", "moving_O's_metals": "In at 2.03 Å (5 O), In at 2.07 Å (5 O)", "atoms_within_3.5_Å_of_the_moving_O_xyz": "O 0.00 0.00 0.00; In 0.11 0.78 1.87; In 1.51 0.77 -1.18; O 2.85 -0.01 0.29; Ga -2.37 -0.59 -1.52; O 0.44 2.55 -1.46; O -2.59 -1.54 0.01; O -1.28 -0.55 2.68; O -1.29 2.40 1.57; O -1.22 -1.08 -2.81; In 2.46 -1.80 1.16; O 1.86 -2.62 -0.75; O 1.64 2.44 1.51; O -2.72 1.29 -1.61; Zn -0.51 -2.26 2.54; O 1.74 -0.18 -2.99", "imaginary_wavenumber_cm⁻¹": 93}, "end": {"it_is": "an oxide ion", "its_anions": [{"atom": "O", "its_metals_(and_how_many_O_each_has)": "Ga at 1.92 Å (4 O), In at 2.13 Å (5 O), In at 2.19 Å (6 O)", "Bader_charge_e": -1.32}]}, "end_over_the_start_eV": {"r²SCAN": 0.34, "HSE06": 0.4, "DD-PBE0": 0.42, "HISS": 0.52, "HSE06, relaxed": 0.39}, "barrier_eV": {"r²SCAN": 0.88, "HSE06": 0.89, "DD-PBE0": 0.91, "HISS": 0.97, "HSE06, relaxed": 0.88}, "barrier's_range_across_methods": {"eV": 0.1, "percent_of_their_mean": 11}, "zero-point_change_eV": -0.02, "rates": {"100 °C": {"prefactor_THz": 14.0, "log10_of_the_rate_per_second": {"r²SCAN": 1.3, "HSE06": 1.1, "DD-PBE0": 0.9, "HISS": 0.0, "HSE06, relaxed": 1.2}, "range_in_decades": 1.3}, "250 °C": {"prefactor_THz": 13.0, "log10_of_the_rate_per_second": {"r²SCAN": 4.7, "HSE06": 4.5, "DD-PBE0": 4.4, "HISS": 3.7, "HSE06, relaxed": 4.6}, "range_in_decades": 1.0}, "400 °C": {"prefactor_THz": 13.0, "log10_of_the_rate_per_second": {"r²SCAN": 6.6, "HSE06": 6.4, "DD-PBE0": 6.3, "HISS": 5.8, "HSE06, relaxed": 6.5}, "range_in_decades": 0.7}}, "notes": ["Much of the cell rearranges on the way, so its barrier and prefactor may depend strongly on the cell's size."]}], "barriers_of_the_other_hops_that_were_found,_in_r²SCAN_at_the_lower_cutoff_eV": [0.88, 0.91, 0.92, 1.07], "notes": ["r²SCAN's search also met a minimum 1.10 eV under the start, with the defect 7.5 Å away and 16 of the atoms moved by over 0.5 Å. That may be a gain of the film's own."]}, {"charge": "0", "start": {"it_is": "a peroxide ion", "bonds": ["O–O at 1.495 Å"], "its_anions": [{"atom": "O", "its_metals_(and_how_many_O_each_has)": "In at 2.12 Å (4 O), In at 2.22 Å (6 O)", "Bader_charge_e": -0.72}, {"atom": "O", "its_metals_(and_how_many_O_each_has)": "Zn at 2.03 Å (4 O), In at 2.22 Å (6 O)", "Bader_charge_e": -0.7}]}, "other_charges'_lowest_forms,_with_electrons_at_the_conduction_edge": {"−1": {"away_Å": 3.7, "over_this_start,_with_that_move_but_no_barrier_eV": {"HSE06, relaxed": -0.11}}, "−2": {"away_Å": 3.7, "over_this_start,_with_that_move_but_no_barrier_eV": {"r²SCAN": -1.17, "HSE06": -1.47, "DD-PBE0": -2.21, "HISS": -2.27, "HSE06, relaxed": -1.49}}}, "search": "36 relaxations at neighbouring places, 17 NEBs and 16 saddles, some of which may be the same", "hops": [{"hop": "the O–O bond passes to another pair of O", "saddles_on_the_way": 1, "film's_change": {"furthest_move": "O by 1.36 Å", "move_over_0.5_Å": "1 O and 1 Zn", "bonds_broken": "1 Zn–O", "bonds_made": "1 Ga–O"}, "saddle": {"its_unstable_mode_moves_most": "O", "bonds": ["O–O at 1.974 Å", "O–O at 1.902 Å"], "its_anions": [{"atom": "O", "its_metals_(and_how_many_O_each_has)": "Zn at 2.03 Å (5 O), In at 2.08 Å (4 O), In at 2.17 Å (6 O)", "Bader_charge_e": -1.06}, {"atom": "O", "its_metals_(and_how_many_O_each_has)": "Ga at 1.90 Å (4 O), Ga at 1.98 Å (5 O), In at 2.28 Å (6 O)", "Bader_charge_e": -1.06}, {"atom": "O", "its_metals_(and_how_many_O_each_has)": "Zn at 2.12 Å (5 O), In at 2.21 Å (6 O)", "Bader_charge_e": -0.65}], "moving_O's_metals": "Zn at 2.12 Å (5 O), In at 2.21 Å (6 O)", "atoms_within_3.5_Å_of_the_moving_O_xyz": "O 0.00 0.00 0.00; O 1.16 -1.38 -0.60; O -1.37 1.38 0.33; Zn -0.25 0.84 1.93; In 0.93 1.38 -1.45; O -0.74 0.27 -2.48; In -2.39 0.44 -1.22; O 2.67 1.13 0.03; Ga 2.84 -0.76 0.03; Ga 0.04 -2.97 -0.22; O -0.89 -2.54 1.32; Zn -2.35 -1.31 1.36; O 1.40 0.71 2.85; O -1.89 0.08 2.69; In 0.91 -1.53 -2.86; O 0.11 3.24 -1.11; O -0.62 -2.76 -1.95", "imaginary_wavenumber_cm⁻¹": 312}, "end": {"it_is": "a peroxide ion", "bonds": ["O–O at 1.497 Å"], "its_anions": [{"atom": "O", "its_metals_(and_how_many_O_each_has)": "Ga at 1.96 Å (4 O), Ga at 2.14 Å (5 O), In at 2.32 Å (6 O)", "Bader_charge_e": -0.78}, {"atom": "O", "its_metals_(and_how_many_O_each_has)": "Zn at 2.08 Å (4 O), In at 2.23 Å (7 O)", "Bader_charge_e": -0.68}]}, "end_over_the_start_eV": {"r²SCAN": 0.52, "HSE06": 0.62, "DD-PBE0": 0.64, "HISS": 0.72, "HSE06, relaxed": 0.6}, "barrier_eV": {"r²SCAN": 1.02, "HSE06": 1.43, "DD-PBE0": 1.48, "HISS": 1.78, "HSE06, relaxed": 1.43}, "barrier's_range_across_methods": {"eV": 0.76, "percent_of_their_mean": 53}, "zero-point_change_eV": -0.05, "rates": {"100 °C": {"prefactor_THz": 18.0, "log10_of_the_rate_per_second": {"r²SCAN": -0.6, "HSE06": -6.1, "DD-PBE0": -6.8, "HISS": -10.8, "HSE06, relaxed": -6.1}, "range_in_decades": 10.3}, "250 °C": {"prefactor_THz": 14.0, "log10_of_the_rate_per_second": {"r²SCAN": 3.3, "HSE06": -0.6, "DD-PBE0": -1.1, "HISS": -4.1, "HSE06, relaxed": -0.7}, "range_in_decades": 7.3}, "400 °C": {"prefactor_THz": 12.0, "log10_of_the_rate_per_second": {"r²SCAN": 5.4, "HSE06": 2.4, "DD-PBE0": 2.0, "HISS": -0.3, "HSE06, relaxed": 2.4}, "range_in_decades": 5.7}}}], "barriers_of_the_other_hops_that_were_found,_in_r²SCAN_at_the_lower_cutoff_eV": [1.4, 1.45, 1.47, 1.5, 1.57, 2.0], "notes": ["In r²SCAN, HSE06, DD-PBE0, HISS and relaxed HSE06, another charge's lowest form lies under the top of every hop that was found, so it may sooner change its charge in a film that has free electrons. Doing so in place may take more."]}], "note_on_the_runs": "A run of rough relaxations has up to four, with the time of all and the steps of the longest.", "run_times": ["rough r²SCAN relaxations of a search, in our DFT code, 15 runs (169 atoms): 307 to 2,617 s each on 4 vCPUs (AMD EPYC, Intel Xeon).", "rough r²SCAN bands, with their saddles and descents, in our DFT code, 36 runs (169 atoms): 196 to 3,595 s each on 4 vCPUs (AMD EPYC, Intel Xeon).", "r²SCAN saddle search and single point, in our DFT code, 3 runs (169 atoms): 355 to 750 s each on 8 vCPUs (AMD EPYC, Intel Xeon).", "single points in HSE06, DD-PBE0, HISS, with the search for lower states, in our DFT code, 5 runs (169 atoms): 759 to 1,889 s each on 16 vCPUs (AMD EPYC, Intel Xeon).", "HSE06 saddle search and single point, in our DFT code, 2 runs (169 atoms): 695 to 914 s each on 16 vCPUs (AMD EPYC).", "r²SCAN relaxation and single point, in our DFT code, 3 runs (169 atoms): 211 to 365 s each on 8 vCPUs (AMD EPYC, Intel Xeon).", "HSE06 relaxation and single point, in our DFT code, 3 runs (169 atoms): 444 to 1,249 s each on 16 vCPUs (AMD EPYC, Intel Xeon).", "the whole cell's rough r²SCAN force constants, by finite differences, in our DFT code, 3 runs (169 atoms): 197 to 240 s each on one H100.", "single points in HSE06, DD-PBE0, HISS, with the search for lower states, in our DFT code (169 atoms): 52 s on one H100.", "HSE06 saddle search and single point, in our DFT code (169 atoms): 31 s on one H100.", "the whole cell's rough r²SCAN force constants, by finite differences, in our DFT code, 3 runs (169 atoms): 12,867 to 19,841 s each on 4 vCPUs (AMD EPYC, Intel Xeon).", "single points in r²SCAN, HSE06, DD-PBE0, HISS, with the search for lower states, in our DFT code, 2 runs (169 atoms): 44 to 46 s each on one H100."]}